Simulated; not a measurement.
{"subject": "Diffusion of C as an interstitial along the Σ7 (321)[-111] symmetric tilt boundary of RuAl (CsCl type)", "series": ["Interstitials diffusing along the Σ7 (321)[-111] symmetric tilt boundary of RuAl (CsCl type), in which the moving element changes", "Diffusion of C as an interstitial along grain boundaries of RuAl (CsCl type), in which the boundary changes"], "method": "Plane-wave PAW r²SCAN, at a cutoff of 450 eV, with no spin–orbit coupling, zero-point energy, tunnelling or entropy. The periodic cell has 180 sites and one defect, 9.4 Å from its images. Its size is fixed, as are the atoms at its second boundary, 12.2 Å away. The perfect crystal's cell has 128 sites, and meshes that are about as dense. A learned potential proposed the defect's forms and the hops between them, some of several atoms at once, within about 4.5 Å of the boundary. An optimiser of ours then relaxed on r²SCAN's forces the forms that might be lowest, and the forms and saddles of the lowest routes, aiming at 0.03 eV/Å, on 4 k-points and with a Gaussian smearing of 0.25 eV. Those runs had no spin. For some lesser hop it found only a path that stays under the route's top, and no saddle. Hops in which atoms pass from site to site in a ring round the cell, or that take an antisite about half its width from the rest of the defect, were left out. Each relaxed hop was traced from end to end, in steps that move no atom by more than about 1 Å, so a short one may have no points but its ends and its top. No frequencies were calculated. Each energy is a single point on 23 k-points, with a search for lower electronic states, extrapolated from a smearing of 0.15 eV. There the program solves a few k-points and interpolates to the rest, and the search's trials take a coarser mesh. The other methods are such single points on r²SCAN's deciding structures, on 23 k-points, scaled to their own volume of RuAl: PBEsol (390 eV, lengths × 0.9975) and RPBE (390 eV, lengths × 1.0131). Lengths, charges and moments are r²SCAN's. A route is a chain of hops that carries C on without end, at least partly along the named direction, and its migration barrier is its highest point over that defect's lowest form. Each migration barrier counts from the lowest state in its own cell, so where the boundary binds the mover it can have a higher one than the crystal and still carry more.", "known_errors": "In random cases without a gap, a second search, twice as hard and on another potential, changed the easiest direction's value by 0.03 eV on average (2% of the mean value), and by over 0.1 eV in 4 of 32, and the other direction's by 0.02 eV on average (1% of the mean value), and by over 0.1 eV in 3 of 32. In tests, mostly of metals' grain boundaries, a new search in a cell of about twice the area changed the easiest direction's value by 0.15 eV on average (8% of the mean value), and by over 0.1 eV in 7 of 12, and the other direction's by 0.13 eV on average (6% of the mean value), and by over 0.1 eV in 3 of 11. One ordered boundary or interface at 0 K isn't a real one, which is more disordered and has many routes.", "lab_check": "Too few measurements could be compared to pass or fail our migration barriers in conducting compounds. The mean error of r²SCAN was 1.56 eV for 3 loosely measured activation energies of guests in films of TiN (205% of their size, with all of ours too high). Such measurements disagree widely, and a film may have open gaps between its grains.", "clean_boundary": {"method": "r²SCAN", "crystal": "CsCl type", "sigma": 7, "disorientation_deg": 38.21, "energy_J_m2": 1.542, "excess_volume_A": 0.24, "work_of_separation_J_m2": 3.82, "roomiest_hole_radius_A": 1.94, "roomiest_hole_radius_in_the_bulk_A": 1.67, "repeat_in_coincidence_cells": 1, "found_by": "A search of 764 trials on interatomic potentials, ranked by the learned PET-MAD, varied the grains' slide, the boundary's number of atoms and its repeat, at the crystal's composition. r²SCAN relaxed the lowest candidates, and this is the lowest of those that ended soundly, or the simplest that ties with it."}, "in_the_perfect_crystal": [{"defect": "C as an interstitial", "searched": {"PET-MAD": {"starts": 23, "forms": 2, "paths": 15}, "r²SCAN": {"forms": 2, "paths": 1}}, "forms": [{"form": "A", "C": {"neighbours_A": {"Al": [1.93, 1.93], "Ru": [2.02, 2.02, 2.02, 2.02]}, "next_atom_beyond_those_A": 3.36, "Voronoi_volume_A3": 7.9, "Bader_charge_e": -1.61}, "over_the_lowest_form_eV": {"r²SCAN": 0.0}}, {"form": "B", "C": {"neighbours_A": {"Ru": [1.78, 1.78], "Al": [2.2, 2.2, 2.2, 2.2]}, "next_atom_beyond_those_A": 3.33, "Voronoi_volume_A3": 8.6, "Bader_charge_e": -1.56}, "over_the_lowest_form_eV": {"r²SCAN": 1.31}}], "main_hops": [{"hop": 1, "between_forms": ["B", "A"], "atoms_that_move_A": [["C", 1.49]], "C_at_the_top": {"neighbours_A": {"Ru": [1.81, 1.81], "Al": [2.04, 2.04]}, "next_atom_beyond_those_A": 2.54, "Voronoi_volume_A3": 8.9, "Bader_charge_e": -1.43}, "top_over_its_two_ends_eV": {"r²SCAN": [0.4, 1.72]}, "top_over_the_lowest_form_eV": {"r²SCAN": 1.72}}], "lowest_route_in_any_direction": {"hops_in_a_repeat": 2, "repeat_A": 2.98, "highest_hop": 1, "migration_barrier_eV": {"r²SCAN": 1.72, "PBEsol": 1.73, "RPBE": 1.55}}}], "at_the_boundary": [{"defect": "C as an interstitial", "searched": {"PET-MAD": {"starts": 222, "forms": 68, "paths": 641}, "r²SCAN": {"forms": 12, "paths": 12, "further_tops_looked_at": 30}}, "forms": [{"form": "A", "C": {"height_A": 0.1, "neighbours_A": {"Ru": [1.97, 1.97, 1.98, 1.99], "Al": [2.05, 2.06]}, "next_atom_beyond_those_A": 3.04, "Voronoi_volume_A3": 8.1, "Bader_charge_e": -1.45}, "over_the_lowest_form_eV": {"r²SCAN": 0.0}}, {"form": "B", "C": {"height_A": 1.15, "neighbours_A": {"Ru": [1.91, 1.91, 2.09, 2.35], "Al": [2.08, 2.17]}, "next_atom_beyond_those_A": 3.16, "Voronoi_volume_A3": 9.5, "Bader_charge_e": -1.31}, "over_the_lowest_form_eV": {"r²SCAN": 0.38}}, {"form": "C", "C": {"height_A": 1.37, "neighbours_A": {"Ru": [1.97, 2.0, 2.08, 2.14], "Al": [2.05, 2.19]}, "next_atom_beyond_those_A": 3.11, "Voronoi_volume_A3": 9.2, "Bader_charge_e": -1.34}, "over_the_lowest_form_eV": {"r²SCAN": 0.55}}, {"form": "D", "C": {"height_A": 1.94, "neighbours_A": {"Ru": [1.9, 1.94, 2.06, 2.11], "Al": [1.98, 2.0]}, "next_atom_beyond_those_A": 3.25, "Voronoi_volume_A3": 8.0, "Bader_charge_e": -1.51}, "over_the_lowest_form_eV": {"r²SCAN": 1.22}}, {"form": "E", "C": {"height_A": 1.23, "neighbours_A": {"Ru": [1.98, 2.11, 2.21, 2.22], "Al": [2.01, 2.14, 2.25]}, "next_atom_beyond_those_A": 3.22, "Voronoi_volume_A3": 9.1, "Bader_charge_e": -1.46}, "over_the_lowest_form_eV": {"r²SCAN": 1.24}}, {"form": "F", "C": {"height_A": 0.09, "neighbours_A": {"Al": [2.0, 2.06, 2.1], "Ru": [2.02, 2.08, 2.08]}, "next_atom_beyond_those_A": 2.73, "Voronoi_volume_A3": 8.9, "Bader_charge_e": -1.73}, "over_the_lowest_form_eV": {"r²SCAN": 1.44}}, {"form": "G", "C": {"height_A": 3.0, "neighbours_A": {"Al": [1.93, 1.96], "Ru": [2.01, 2.02, 2.03, 2.07]}, "next_atom_beyond_those_A": 3.14, "Voronoi_volume_A3": 8.1, "Bader_charge_e": -1.59}, "over_the_lowest_form_eV": {"r²SCAN": 1.46}}, {"form": "H", "C": {"height_A": 2.53, "neighbours_A": {"Al": [1.94, 1.94], "Ru": [1.98, 2.04, 2.06, 2.07]}, "next_atom_beyond_those_A": 3.09, "Voronoi_volume_A3": 8.1, "Bader_charge_e": -1.63}, "over_the_lowest_form_eV": {"r²SCAN": 1.47}}, {"form": "I", "C": {"height_A": 1.41, "neighbours_A": {"Ru": [1.96, 2.11, 2.12, 2.22], "Al": [1.98, 2.24, 2.31]}, "next_atom_beyond_those_A": 3.21, "Voronoi_volume_A3": 9.1, "Bader_charge_e": -1.36}, "over_the_lowest_form_eV": {"r²SCAN": 1.57}}], "main_hops": [{"hop": 1, "between_forms": ["B", "C"], "atoms_that_move_A": [["C", 1.8]], "C_at_the_top": {"height_A": 1.16, "neighbours_A": {"Ru": [1.95, 1.99, 2.15], "Al": [2.04]}, "next_atom_beyond_those_A": 2.54, "Voronoi_volume_A3": 10.3, "Bader_charge_e": -1.16}, "top_over_its_two_ends_eV": {"r²SCAN": [0.52, 0.35]}, "top_over_the_lowest_form_eV": {"r²SCAN": 0.9}}, {"hop": 2, "between_forms": ["E", "B"], "atoms_that_move_A": [["C", 1.81]], "C_at_the_top": {"height_A": 1.12, "neighbours_A": {"Ru": [1.93, 2.09, 2.09], "Al": [2.02, 2.26, 2.34]}, "next_atom_beyond_those_A": 2.8, "Voronoi_volume_A3": 9.8, "Bader_charge_e": -1.4}, "top_over_its_two_ends_eV": {"r²SCAN": [0.15, 1.01]}, "top_over_the_lowest_form_eV": {"r²SCAN": 1.39}}, {"hop": 3, "between_forms": ["E", "C"], "atoms_that_move_A": [["C", 2.12]], "C_at_the_top": {"height_A": 1.24, "neighbours_A": {"Ru": [1.89, 1.98], "Al": [2.1, 2.16, 2.23]}, "next_atom_beyond_those_A": 2.59, "Voronoi_volume_A3": 10.1, "Bader_charge_e": -1.35}, "top_over_its_two_ends_eV": {"r²SCAN": [0.4, 1.09]}, "top_over_the_lowest_form_eV": {"r²SCAN": 1.64}}, {"hop": 4, "between_forms": ["F", "H"], "atoms_that_move_A": [["C", 2.65]], "C_at_the_top": {"height_A": 1.35, "neighbours_A": {"Ru": [1.89, 1.96, 1.98], "Al": [1.95, 2.07]}, "next_atom_beyond_those_A": 2.73, "Voronoi_volume_A3": 8.9, "Bader_charge_e": -1.36}, "top_over_its_two_ends_eV": {"r²SCAN": [0.7, 0.68]}, "top_over_the_lowest_form_eV": {"r²SCAN": 2.15}}, {"hop": 5, "between_forms": ["I", "G"], "atoms_that_move_A": [["C", 2.4], ["Al", 1.14]], "C_at_the_top": {"height_A": 1.73, "neighbours_A": {"Ru": [1.88, 2.06, 2.16], "Al": [1.98, 2.1, 2.35]}, "next_atom_beyond_those_A": 2.67, "Voronoi_volume_A3": 9.0, "Bader_charge_e": -1.47}, "top_over_its_two_ends_eV": {"r²SCAN": [0.67, 0.78]}, "top_over_the_lowest_form_eV": {"r²SCAN": 2.24}}, {"hop": 6, "between_forms": ["G", "D"], "atoms_that_move_A": [["C", 2.05]], "C_at_the_top": {"height_A": 2.13, "neighbours_A": {"Ru": [1.88, 1.97, 2.15], "Al": [1.99]}, "next_atom_beyond_those_A": 2.48, "Voronoi_volume_A3": 9.5}, "top_over_its_two_ends_eV": {"r²SCAN": [0.85, 1.09]}, "top_over_the_lowest_form_eV": {"r²SCAN": 2.31}}, {"hop": 7, "between_forms": ["H", "D"], "atoms_that_move_A": [["C", 2.0]], "C_at_the_top": {"height_A": 1.84, "neighbours_A": {"Ru": [1.84, 2.0, 2.02], "Al": [1.93]}, "next_atom_beyond_those_A": 2.53, "Voronoi_volume_A3": 9.1, "Bader_charge_e": -1.23}, "top_over_its_two_ends_eV": {"r²SCAN": [0.85, 1.1]}, "top_over_the_lowest_form_eV": {"r²SCAN": 2.32}}], "lowest_route_along_[-111]": {"hops_in_a_repeat": 3, "repeat_A": {"[-111]": 5.17, "[1-45]": 0.0}, "highest_hop": 3, "migration_barrier_eV": {"r²SCAN": 1.64, "PBEsol": 1.66, "RPBE": 1.58}}, "lowest_route_along_[1-45]": {"hops_in_a_repeat": 7, "repeat_A": {"[-111]": 1.72, "[1-45]": 6.44}, "highest_hop": 7, "migration_barrier_eV": {"r²SCAN": 2.32, "PBEsol": 2.27, "RPBE": 2.16}}}], "result": {"in the perfect crystal": {"migration_barrier_eV": {"r²SCAN": 1.72, "PBEsol": 1.73, "RPBE": 1.55}}, "along [-111]": {"migration_barrier_eV": {"r²SCAN": 1.64, "PBEsol": 1.66, "RPBE": 1.58}}, "along [1-45]": {"migration_barrier_eV": {"r²SCAN": 2.32, "PBEsol": 2.27, "RPBE": 2.16}}, "segregation_energy_eV_negative_if_bound": {"r²SCAN": -1.17, "PBEsol": -1.22, "RPBE": -1.15}, "easiest_top_over_the_lowest_state_in_the_perfect_crystal_eV": {"r²SCAN": 0.46, "PBEsol": 0.44, "RPBE": 0.43}, "easiest_direction_less_the_perfect_crystal_eV": {"r²SCAN": -0.08, "PBEsol": -0.07, "RPBE": 0.03}, "agreement": "In r²SCAN and PBEsol the migration barrier is lower along the boundary. In RPBE the difference is within 0.05 eV of zero. They span 0.11 eV, or 138% of the largest.", "with_the_segregation_energy_counted": {"about": "That difference plus the segregation energy is the change in the activation energy of the flux that this defect carries, while it's dilute and in equilibrium with the perfect crystal. A strongly bound one soon fills its sites, and then gains less. Another defect may carry more.", "easiest_direction_less_the_perfect_crystal_eV": {"r²SCAN": -1.25, "PBEsol": -1.29, "RPBE": -1.12}, "agreement": "The methods agree on the sign. In r²SCAN, PBEsol and RPBE that flux has a lower activation energy along the boundary. They span 0.17 eV, or 13% of the largest."}, "log10_rates": {"about": "The common logarithm of (kT/h) exp(−E/kT), per second, with that migration barrier as E. The prefactor is assumed, and entropies and correlation are left out, so it may be off by a few powers of ten. It's for a defect that is already there.", "at_100_C": {"easiest direction": {"r²SCAN": -9.3, "PBEsol": -9.5, "RPBE": -8.4, "spread": 1.1}, "perfect crystal": {"r²SCAN": -10.3, "PBEsol": -10.5, "RPBE": -8.0, "spread": 2.5}}, "at_400_C": {"easiest direction": {"r²SCAN": 0.9, "PBEsol": 0.7, "RPBE": 1.3, "spread": 0.6}, "perfect crystal": {"r²SCAN": 0.3, "PBEsol": 0.2, "RPBE": 1.5, "spread": 1.3}}}}, "structures": {"of": "C as an interstitial, at the boundary, relaxed in r²SCAN", "cell_A": [[8.6113, -6.4441, 0.0], [6.889, 6.4441, 0.0], [0.0, 0.0, 24.3946]], "boundary_at_z_A": 12.2, "symbols": "Ru Al Al Ru Al Ru Al Ru Ru Al Al Ru Al Ru Al Ru Ru Al Al Ru Al Ru Al Ru Ru Al Ru Al Ru Al Ru Al Al Ru Al Ru Ru Al Al Ru Al Ru Al Ru Al Ru Al Ru Al Ru Al Ru Ru Al Ru Al Ru Al Ru Al Ru Al Al Ru Al Ru Ru Al Al Ru Al Ru Al Ru Al Ru Ru Al Ru Al Ru Al Ru Al Al Ru Al Ru Ru Al Al Ru Al Ru Al Ru Al Ru Al Ru Al Ru Al Ru Ru Al Ru Al Ru Al Ru Al Ru Al Al Ru Al Ru Ru Al Al Ru Al Ru Al Ru Al Ru Ru Al Ru Al Ru Al Ru Al Al Ru Al Ru Ru Al Al Ru Al Ru Al Ru Al Ru Al Ru Al Ru Al Ru Ru Al Ru Al Ru Al Ru Al Ru Al Al Ru Al Ru Ru Al Al Ru Al Ru Al Ru Al Ru C", "lowest_form_A": [[5.15, 5.4, 1.2], [2.59, 5.36, 1.29], [2.49, 5.55, 22.92], [5.05, 5.54, 22.98], [6.0, 3.39, 24.08], [3.42, 3.36, 24.21], [4.2, 0.96, 24.32], [1.65, 1.0, 24.38], [10.31, 5.4, 1.2], [7.76, 5.36, 1.29], [7.66, 5.55, 22.92], [10.21, 5.54, 22.98], [11.16, 3.39, 24.08], [8.59, 3.36, 24.21], [9.37, 0.96, 24.32], [6.82, 1.0, 24.38], [15.48, 5.4, 1.2], [12.93, 5.36, 1.29], [12.82, 5.55, 22.92], [15.38, 5.54, 22.98], [16.33, 3.39, 24.08], [13.75, 3.36, 24.21], [14.54, 0.96, 24.32], [11.98, 1.0, 24.38], [5.31, 1.31, 2.07], [2.76, 1.31, 2.18], [1.65, 3.57, 2.7], [4.24, 3.6, 2.75], [3.45, 5.9, 3.61], [6.05, 5.9, 3.62], [3.51, 1.79, 4.45], [0.93, 1.78, 4.46], [2.56, 4.06, 5.14], [5.17, 4.07, 5.16], [4.33, 6.38, 6.0], [1.75, 6.37, 6.0], [1.77, 2.24, 6.81], [4.37, 2.24, 6.84], [6.04, 4.54, 7.54], [3.46, 4.53, 7.55], [0.87, 0.37, 8.33], [3.46, 0.39, 8.36], [2.7, 2.73, 9.17], [5.27, 2.74, 9.25], [4.24, 5.0, 9.87], [1.69, 4.94, 9.97], [4.49, 0.87, 10.57], [1.74, 0.96, 10.7], [0.81, 3.1, 11.94], [3.42, 3.1, 11.95], [2.59, 5.57, 12.13], [5.13, 5.47, 12.14], [1.72, 1.07, 13.47], [4.46, 0.98, 13.63], [1.61, 5.08, 14.3], [4.16, 5.14, 14.38], [5.25, 2.88, 14.94], [2.67, 2.84, 15.06], [3.43, 0.53, 15.85], [0.84, 0.52, 15.88], [3.4, 4.67, 16.68], [5.98, 4.67, 16.7], [4.33, 2.38, 17.38], [1.72, 2.37, 17.42], [2.56, 0.07, 18.23], [5.14, 0.08, 18.23], [5.12, 4.22, 19.06], [2.52, 4.21, 19.06], [0.85, 1.92, 19.78], [3.44, 1.93, 19.78], [6.0, 6.08, 20.61], [3.4, 6.06, 20.6], [4.18, 3.74, 21.46], [1.62, 3.75, 21.48], [2.63, 1.49, 22.1], [5.19, 1.5, 22.18], [10.48, 1.32, 2.07], [7.93, 1.31, 2.18], [6.81, 3.56, 2.7], [9.4, 3.6, 2.75], [8.62, 5.9, 3.61], [11.22, 5.9, 3.62], [8.68, 1.79, 4.45], [6.1, 1.78, 4.48], [7.73, 4.06, 5.15], [10.33, 4.07, 5.17], [9.49, 6.37, 5.99], [6.91, 6.38, 5.98], [6.94, 2.24, 6.84], [9.54, 2.24, 6.85], [11.2, 4.53, 7.55], [8.62, 4.52, 7.56], [6.06, 0.38, 8.37], [8.64, 0.39, 8.39], [7.87, 2.73, 9.24], [10.44, 2.71, 9.28], [9.42, 4.96, 9.9], [6.86, 4.98, 9.95], [9.54, 0.92, 10.71], [7.0, 0.95, 10.78], [6.06, 3.09, 11.94], [8.62, 3.1, 12.06], [7.74, 5.5, 12.12], [10.28, 5.62, 12.13], [6.96, 1.05, 13.41], [9.51, 1.04, 13.5], [6.79, 5.11, 14.3], [9.35, 5.1, 14.36], [10.42, 2.85, 14.92], [7.84, 2.84, 14.98], [8.61, 0.53, 15.83], [6.02, 0.52, 15.85], [8.57, 4.65, 16.66], [11.15, 4.67, 16.7], [9.49, 2.38, 17.37], [6.89, 2.37, 17.39], [7.73, 0.08, 18.22], [10.31, 0.08, 18.22], [10.28, 4.21, 19.06], [7.69, 4.21, 19.05], [6.03, 1.92, 19.77], [8.6, 1.94, 19.78], [11.16, 6.08, 20.6], [8.57, 6.06, 20.6], [9.35, 3.74, 21.46], [6.78, 3.75, 21.48], [7.8, 1.49, 22.1], [10.36, 1.5, 22.18], [15.64, 1.32, 2.07], [13.09, 1.31, 2.18], [11.98, 3.57, 2.7], [14.57, 3.6, 2.75], [13.79, 5.9, 3.62], [16.38, 5.9, 3.63], [13.84, 1.79, 4.45], [11.26, 1.78, 4.48], [12.9, 4.06, 5.15], [15.5, 4.07, 5.17], [14.66, 6.38, 6.0], [12.08, 6.37, 6.0], [12.1, 2.24, 6.84], [14.7, 2.24, 6.84], [16.37, 4.54, 7.55], [13.79, 4.52, 7.55], [11.21, 0.37, 8.39], [13.8, 0.4, 8.38], [13.04, 2.72, 9.22], [15.59, 2.72, 9.26], [14.58, 4.97, 9.89], [12.04, 4.93, 9.96], [14.66, 0.93, 10.72], [12.13, 0.98, 10.79], [11.19, 3.16, 11.98], [13.75, 3.12, 12.05], [12.93, 5.53, 12.13], [15.49, 5.5, 12.15], [12.1, 1.07, 13.41], [14.64, 1.05, 13.49], [11.97, 5.03, 14.3], [14.5, 5.11, 14.38], [15.58, 2.86, 14.93], [13.02, 2.82, 15.0], [13.77, 0.53, 15.84], [11.18, 0.52, 15.84], [13.74, 4.66, 16.68], [16.31, 4.66, 16.7], [14.66, 2.38, 17.38], [12.05, 2.37, 17.39], [12.9, 0.08, 18.22], [15.48, 0.08, 18.24], [15.45, 4.22, 19.06], [12.85, 4.21, 19.06], [11.19, 1.92, 19.77], [13.77, 1.94, 19.78], [16.33, 6.08, 20.6], [13.74, 6.06, 20.6], [14.52, 3.74, 21.46], [11.95, 3.75, 21.48], [12.96, 1.49, 22.1], [15.53, 1.5, 22.18], [3.12, 1.14, 12.09]], "top_of_the_easiest_route_A": [[5.15, 5.4, 1.2], [2.59, 5.36, 1.29], [2.49, 5.55, 22.92], [5.05, 5.54, 22.98], [6.0, 3.39, 24.08], [3.42, 3.36, 24.21], [4.2, 0.96, 24.32], [1.65, 1.0, 24.38], [10.31, 5.4, 1.2], [7.76, 5.36, 1.29], [7.66, 5.55, 22.92], [10.21, 5.54, 22.98], [11.16, 3.39, 24.08], [8.59, 3.36, 24.21], [9.37, 0.96, 24.32], [6.82, 1.0, 24.38], [15.48, 5.4, 1.2], [12.93, 5.36, 1.29], [12.82, 5.55, 22.92], [15.38, 5.54, 22.98], [16.33, 3.39, 24.08], [13.75, 3.36, 24.21], [14.54, 0.96, 24.32], [11.98, 1.0, 24.38], [5.31, 1.29, 2.07], [2.76, 1.29, 2.18], [1.66, 3.55, 2.69], [4.25, 3.58, 2.74], [3.47, 5.88, 3.62], [6.06, 5.87, 3.62], [3.53, 1.75, 4.45], [0.95, 1.74, 4.47], [2.58, 4.02, 5.14], [5.19, 4.03, 5.16], [4.36, 6.33, 6.0], [1.77, 6.33, 6.0], [1.8, 2.19, 6.82], [4.4, 2.19, 6.83], [6.06, 4.48, 7.54], [3.48, 4.48, 7.54], [0.92, 0.32, 8.38], [3.51, 0.33, 8.35], [2.72, 2.66, 9.18], [5.3, 2.64, 9.24], [4.3, 4.91, 9.88], [1.74, 4.89, 9.95], [4.44, 0.79, 10.65], [1.88, 0.88, 10.76], [0.87, 3.06, 11.77], [3.52, 3.02, 11.83], [2.6, 5.51, 12.11], [5.18, 5.41, 12.2], [1.74, 1.08, 13.39], [4.29, 0.99, 13.46], [1.73, 5.09, 14.35], [4.25, 5.35, 14.49], [5.04, 2.98, 14.73], [2.53, 2.79, 15.2], [3.43, 0.57, 15.83], [0.84, 0.59, 15.85], [3.38, 4.72, 16.71], [5.95, 4.7, 16.67], [4.3, 2.43, 17.37], [1.68, 2.41, 17.47], [2.54, 0.1, 18.22], [5.12, 0.12, 18.2], [5.11, 4.24, 19.05], [2.51, 4.26, 19.08], [0.82, 1.94, 19.81], [3.41, 1.96, 19.78], [5.98, 6.1, 20.6], [3.4, 6.09, 20.61], [4.17, 3.75, 21.45], [1.6, 3.77, 21.48], [2.62, 1.5, 22.1], [5.19, 1.51, 22.18], [10.48, 1.29, 2.08], [7.93, 1.29, 2.18], [6.83, 3.54, 2.69], [9.41, 3.58, 2.74], [8.64, 5.88, 3.61], [11.23, 5.87, 3.62], [8.69, 1.75, 4.45], [6.12, 1.74, 4.47], [7.75, 4.02, 5.14], [10.35, 4.03, 5.16], [9.52, 6.32, 5.99], [6.94, 6.33, 6.0], [6.97, 2.19, 6.83], [9.56, 2.19, 6.84], [11.23, 4.48, 7.54], [8.65, 4.47, 7.55], [6.09, 0.31, 8.37], [8.68, 0.34, 8.38], [7.9, 2.66, 9.23], [10.46, 2.66, 9.26], [9.46, 4.92, 9.87], [6.9, 4.9, 9.95], [9.59, 0.86, 10.71], [7.03, 0.87, 10.76], [6.11, 3.05, 11.81], [8.65, 3.08, 12.0], [7.8, 5.5, 12.12], [10.35, 5.41, 12.15], [6.89, 1.06, 13.38], [9.45, 1.03, 13.49], [6.81, 5.19, 14.3], [9.33, 5.17, 14.39], [10.36, 2.89, 14.89], [7.75, 2.88, 14.93], [8.57, 0.59, 15.83], [5.98, 0.61, 15.8], [8.53, 4.69, 16.66], [11.11, 4.69, 16.68], [9.46, 2.43, 17.36], [6.84, 2.43, 17.36], [7.7, 0.12, 18.22], [10.28, 0.12, 18.22], [10.27, 4.24, 19.06], [7.67, 4.24, 19.05], [6.0, 1.95, 19.76], [8.57, 1.96, 19.77], [11.15, 6.11, 20.6], [8.56, 6.08, 20.6], [9.34, 3.75, 21.45], [6.77, 3.76, 21.47], [7.79, 1.5, 22.1], [10.35, 1.52, 22.18], [15.65, 1.29, 2.07], [13.1, 1.29, 2.18], [12.0, 3.54, 2.69], [14.58, 3.58, 2.75], [13.8, 5.87, 3.62], [16.4, 5.87, 3.63], [13.86, 1.76, 4.45], [11.28, 1.74, 4.48], [12.92, 4.02, 5.15], [15.52, 4.03, 5.16], [14.69, 6.32, 6.0], [12.11, 6.33, 5.99], [12.13, 2.19, 6.84], [14.73, 2.19, 6.84], [16.39, 4.48, 7.55], [13.82, 4.46, 7.56], [11.26, 0.33, 8.39], [13.84, 0.34, 8.38], [13.06, 2.65, 9.23], [15.62, 2.64, 9.25], [14.64, 4.91, 9.89], [12.07, 4.88, 9.95], [14.75, 0.83, 10.72], [12.2, 0.88, 10.78], [11.24, 3.04, 11.86], [13.8, 3.06, 12.01], [12.97, 5.46, 12.13], [15.5, 5.45, 12.16], [12.06, 1.07, 13.4], [14.62, 1.06, 13.49], [11.94, 5.14, 14.3], [14.52, 5.18, 14.39], [15.51, 2.9, 14.91], [12.95, 2.88, 14.97], [13.78, 0.64, 15.89], [11.16, 0.6, 15.86], [13.7, 4.72, 16.66], [16.27, 4.7, 16.71], [14.63, 2.47, 17.4], [12.03, 2.42, 17.4], [12.87, 0.12, 18.25], [15.45, 0.11, 18.23], [15.43, 4.26, 19.07], [12.84, 4.25, 19.05], [11.16, 1.95, 19.77], [13.74, 1.96, 19.79], [16.32, 6.12, 20.6], [13.72, 6.09, 20.6], [14.5, 3.75, 21.46], [11.93, 3.77, 21.47], [12.95, 1.51, 22.11], [15.52, 1.51, 22.19], [2.98, 3.85, 13.44]]}, "run_times": ["search for forms and paths on the learned potential PET-MAD (181 atoms): 6,744 s on 16 vCPUs (Intel Xeon).", "r²SCAN relaxations of forms, paths and saddles in the DFT code, 47 runs (129 to 181 atoms): 87 to 3,242 s each on 8 vCPUs (AMD EPYC, Intel Xeon).", "search for forms and paths on the learned potential PET-MAD, 16 runs (129 to 181 atoms): 3 to 2,197 s each on 8 vCPUs (AMD EPYC, Intel Xeon).", "r²SCAN single point, with a search for lower electronic states, in the DFT code, 19 runs (129 to 181 atoms): 39 to 58 s each on one H100.", "PBEsol stresses of the perfect crystal, for its lattice, in the DFT code (2 atoms): 5 s on 16 vCPUs (AMD EPYC).", "PBEsol single point, with a search for lower electronic states, in the DFT code, 8 runs (128 to 181 atoms): 20 to 30 s each on one H100.", "RPBE stresses of the perfect crystal, for its lattice, in the DFT code (2 atoms): 5 s on 16 vCPUs (AMD EPYC).", "RPBE single point, with a search for lower electronic states, in the DFT code, 7 runs (129 to 181 atoms): 24 to 32 s each on one H100.", "r²SCAN single point, with a search for lower electronic states, in the DFT code (180 atoms): 736 s on 16 vCPUs (AMD EPYC).", "r²SCAN single point, with a search for lower electronic states, in the DFT code (128 atoms): 28 s on one H200.", "RPBE single point, with a search for lower electronic states, in the DFT code (128 atoms): 21 s on one H200."]}